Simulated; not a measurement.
{"reaction": "SiHCl3 + Si2H6 → SiH3SiHCl2 + SiH3Cl", "what": "Silylation in the gas: Cl on Si changes places with SiH3 on the Si of Si2H6.", "about": "One reaction of two uncharged molecules in the gas. The first is a precursor for atomic layer or chemical vapour deposition, a fragment of one or the product of its earlier exchanges, and the other a co-reactant, etchant, by-product or radical that it may meet. Such reactions run where doses overlap, and are only analogues of those on a surface. The reaction was listed by rule, so the same pair may react faster in another way, and its molecules may never have been made. Each is taken as a monomer, though some, such as BH3 and many of Al's, dimerise. Formulas show which atoms are joined, and no multiple bonds.", "method": {"program": "PySCF 2.15.1, in Gaussian basis sets with density fitting. Elements beyond Kr have scalar-relativistic core potentials, and lighter ones no relativity.", "search": "The learned potential OrbMol-v2 searched each molecule's shapes, conformers and spins. It sought the path from random guesses with the bonds half made, and by drawing the free molecules together, and followed each saddle down on both sides. Isomers of one complex are taken to interconvert freely.", "structures": "The lowest few forms of each molecule and the lowest path's saddles were relaxed in ωB97X-D3(BJ), in def2-TZVP with def2-SVP on C and H. So were that path's intermediates, and the reactants' complex and the deepest one where the potential binds them by over 34 kJ/mol, in one whole spin. That functional also gave the harmonic vibrations (by finite differences), the dipoles, the Mayer bond orders and the Hirshfeld charges, whose free atoms are spherical, spin-restricted Hartree–Fock ones.", "energies": "Single points on those structures in def2-TZVPD, with no counterpoise correction. ωB97M-V is the main method, and each molecule has the spin that is lowest in it. Open shells are unrestricted, and so is a singlet saddle, pair's complex or molecule with a partly filled d shell, where ωB97X-D3(BJ) finds that lower. Those states were tested for stability only in that functional, from which the others start. The d⁰ molecules of Cr, Ru and Os were tested too, unless a doubt says otherwise, but are taken as open shells only where all four functionals prefer that by 8 kJ/mol or more, since exact exchange favours it. Other singlet molecules are restricted and untested. r²SCAN has no exact exchange, and usually puts barriers too low. Spin–orbit coupling is left out, but for the levels of free O, OH and halogen atoms, which are from separate first-order PBE0 runs in our DFT code.", "CCSD(T)": "On restricted Hartree–Fock orbitals with a frozen core, in def2-TZVPP, plus MP2's change on going to def2-QZVPP. It isn't extrapolated to a complete basis. Transition metals' outer s and p shells, and the d shells of Ga to Br and In to I, are correlated in these valence bases with no counterpoise correction, which overbinds their saddles and complexes (by up to 26 kJ/mol, or 39%, in a few tests in MP2).", "thermal_terms": "Ideal gases at 1 bar, of rigid rotors with unscaled harmonic vibrations, each in one conformer. The entropy of modes under about 100 cm⁻¹ is damped by Grimme's formula. All the methods share these terms.", "rates": "Transition-state theory from the free reactants over each saddle, with Eckart's tunnelling. That is in series with their meeting, as hard spheres 5 Å across, and with the products' parting, by detailed balance with such a meeting (or for a single product, with its falling apart at kT/h). They're forward rates, in the limit of high pressure, with any complex in a steady state. An error of 10 kJ/mol changes one eightfold at 300 °C. The shared entropies' error can be tenfold too, and isn't in the spread."}, "known_errors": ["Against measurements on small molecules, ωB97M-V missed three of our five marks. Its reaction enthalpies are off by 7 kJ/mol on average (8%) in 27 cases with no transition metal, which passed, and by 20 (24%) in 14 with one, which missed. Its 16 rates of abstraction are off threefold on average, which passed. Its 12 other rates are off twentyfold, and their changes between like cases by 106%, which missed. The worst are its only two of transition metals: Ti(NMe2)4 with NH3 is ten million times too slow, for no known reason, and Fe(CO)4 with H2, which changes spin, 20,000 times too fast. Its 20 activation energies are off by 7 kJ/mol (42%), which missed. In that order CCSD(T), which lacks that Ti case, is off by 6%, 16%, elevenfold, eightfold and 21%. Four more cases have no calculated rate. Nearly all the rates are of silanes and germanes, and none is of Mo, W, Ru, Rh or Ir, nor of an exchange between centres, a silylation, an addition to an oxo or a transfer of O.", "In 47 random cases with a rate, most of them small, a separate search from other random starts gave one over ten times higher in 1 (2%), by 300,000 times, and over ten times lower in 2.", "DFT refines only the potential's lowest saddle for a stage, unless that fails. "], "molecules": {"SiHCl3": {"spin": "singlet", "reacting_bonds": ["Si–Cl 2.03 Å, order 1.22"], "charges_e": ["Si +0.35"], "dipole_D": 0.83, "symmetry_number": 3}, "Si2H6": {"spin": "singlet", "reacting_bonds": ["Si–Si 2.33 Å, order 0.95"], "charges_e": ["Si +0.20"], "dipole_D": 0.0, "symmetry_number": 6}, "SiH3SiHCl2": {"spin": "singlet", "reacting_bonds": ["Si–Si 2.32 Å, order 0.93"], "charges_e": ["Si +0.26"], "dipole_D": 1.58, "symmetry_number": 1}, "SiH3Cl": {"spin": "singlet", "reacting_bonds": ["Si–Cl 2.05 Å, order 1.13"], "charges_e": ["Si +0.34"], "dipole_D": 1.34, "symmetry_number": 3}}, "reaction_enthalpy_at_298_K_kJ_mol": {"ωB97M-V": 8.2, "PW6B95-D3(BJ)": 7.3, "PBE0-D3(BJ)": 8.0, "r²SCAN-D4": 10.3, "CCSD(T)": 8.3, "range": "3.0 kJ/mol, 36% of their mean size", "signs": "agree"}, "of_which_zero_point_kJ_mol": 1.2, "reaction_entropy_at_298_K_J_mol_K": 15.8, "ωB97M-V_reaction_free_energy_at_1_bar_kJ_mol": {"100 °C": 2.5, "200 °C": 1.4, "300 °C": 0.4, "400 °C": -0.6}, "paths": [{"whole_spin": "singlet", "tries": 192, "path": "The lowest found. A lower one may exist.", "stages": [{"saddle_between": "the reactants' complex and the products' complex, by descents in DFT", "imaginary_mode_cm-1": "274i", "enthalpy_over_the_free_reactants_at_298_K_kJ_mol": {"ωB97M-V": 241.7, "PW6B95-D3(BJ)": 220.8, "PBE0-D3(BJ)": 219.9, "r²SCAN-D4": 228.9, "CCSD(T)": 260.5, "range": "40.6 kJ/mol, 17% of their mean size", "signs": "agree"}, "of_which_zero_point_kJ_mol": 7.2, "entropy_at_298_K_J_mol_K": -167.3, "parting": ["Si–Cl 2.34 Å, order 0.64", "Si–Si 2.49 Å, order 0.54"], "forming": ["Si–Si 2.53 Å, order 0.54", "Si–Cl 2.48 Å, order 0.48"], "other_bonds_between_the_two": ["Si–Si 2.74 Å, order 0.31"], "charge_on_the_first_reactants_atoms_e": -0.17, "structure_Å": "Cl 0.00 0.00 0.00; Si -1.10 1.50 0.86; H -1.97 2.20 -0.09; Cl -2.87 0.06 1.36; Cl 0.41 2.98 1.04; Si -2.96 2.09 2.78; H -4.01 1.37 3.52; H -3.38 2.87 1.61; H -2.42 3.10 3.75; Si -0.65 1.33 3.34; H 0.04 2.46 3.98; H -1.59 0.67 4.29; H 0.26 0.27 2.85"}]}], "rates": {"°C": [100, 200, 300, 400], "log10_rate_constant_cm3_per_molecule_and_s": {"ωB97M-V": [-49.0, -41.7, -36.9, -33.5], "PW6B95-D3(BJ)": [-46.1, -39.4, -35.0, -31.9], "PBE0-D3(BJ)": [-46.0, -39.3, -34.9, -31.8], "r²SCAN-D4": [-47.2, -40.3, -35.7, -32.5], "CCSD(T)": [-51.6, -43.8, -38.6, -35.0], "range": [5.6, 4.5, 3.7, 3.2]}, "ωB97M-V_log10_chance_per_collision": [-39.5, -32.3, -27.5, -24.2], "ωB97M-V_limited_at_300_°C_by": "a saddle", "ωB97M-V_tunnelling_factor_at_the_highest_saddle": [1.0, 1.0, 1.0, 1.0]}, "run_times": ["search over shapes, conformers and spins, with the learned potential OrbMol-v2, 4 runs (5 to 8 atoms): 12 to 18 s each on 4 vCPUs (AMD EPYC, Intel Xeon).", "ωB97X-D3(BJ) relaxations and vibrations, and single points in four functionals, in PySCF, 2 runs (5 to 8 atoms): 83 to 135 s each on 8 vCPUs (AMD EPYC, Intel Xeon).", "ωB97X-D3(BJ) relaxations and vibrations, and single points in four functionals, in PySCF, 2 runs (5 to 8 atoms): 37 to 60 s each on 4 vCPUs (AMD EPYC).", "search for a reaction's path, with the learned potential OrbMol-v2, 2 runs (13 atoms): 327 to 513 s each on 16 vCPUs (AMD EPYC).", "ωB97X-D3(BJ) saddle search and vibrations, and single points in four functionals, in PySCF (13 atoms): 1,345 s on 8 vCPUs (AMD EPYC).", "CCSD(T) in a triple-zeta basis, and MP2 in that and a quadruple-zeta one, in PySCF (13 atoms): 832 s on 16 vCPUs (AMD EPYC).", "CCSD(T) in a triple-zeta basis, and MP2 in that and a quadruple-zeta one, in PySCF, 3 runs (5 to 8 atoms): 24 to 143 s each on 4 vCPUs (AMD EPYC).", "CCSD(T) in a triple-zeta basis, and MP2 in that and a quadruple-zeta one, in PySCF (8 atoms): 173 s on 8 vCPUs (AMD EPYC)."]}